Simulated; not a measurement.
{"formula": "HfPdIn", "space_group": "P-62c", "property": "plasma frequency and Fermi velocity", "method": {"name": "r²SCAN", "program": "The DFT code and BoltzTraP2 26.3.1", "known_error": "In our tests on 28 metals, its plasma frequencies missed the measured ones by 13% in the median and were mostly too high, most of all in the magnets Fe and FeSn, at 1.7 and 2.6 times the measured."}, "notes": ["BoltzTraP2 interpolated the bands from 2280 irreducible k-points. The sums over the Fermi surface are at 300 K, without spin–orbit coupling. The plasma frequency is Drude's, unscreened. All electrons are taken to have one mean free path λ, which isn't calculated. Correlations that make electrons heavier are left out."], "values": {"plasma_frequency_eV": 1.51, "rms_fermi_velocity_1e5_m_per_s": 2.15, "resistivity_times_mean_free_path_1e-16_ohm_m2": 50.0, "lowest_plasma_frequency_eV": 0.95, "highest_plasma_frequency_eV": 2.24, "resistivity_times_mean_free_path_along_best_axis_1e-16_ohm_m2": 25.0, "resistivity_times_mean_free_path_along_worst_axis_1e-16_ohm_m2": 100}, "structure": {"cell": {"a": 7.467, "c": 7.095}, "sites": [["Hf", "6h", 0.0191, 0.4096, 0.25], ["Pd", "2b", 0, 0, 0.25], ["Pd", "4f", "1/3", "2/3", 0.5355], ["In", "6g", 0.73, 0, 0]], "relaxed_in": "r²SCAN", "starting_structure": "a guess, made by putting other elements into another crystal's structure, and relaxing or resizing it with learned potentials"}, "ground_state": {"method": "r²SCAN", "program": "dft", "energy_above_hull_meV_per_atom": 0, "magnetic_order": "none"}, "notes_on_the_results": {"notes": ["The plasma frequency is 0.95 eV in the ab plane and 2.24 along c, with a root mean square of 1.51. On their own k-mesh, these sums have 0.36 states per eV and atom at the Fermi level.", "The resistivity times λ is 100 × 10⁻¹⁶ Ω m² in the ab plane and 25.0 along c, with a harmonic mean of 50.0."]}, "run_times": {"this_property": ["r²SCAN single point with band energies, 14 runs (18 atoms, 162 k-points): from 13 s (bands at 32 k-points) to 7.2 min (bands at 760 k-points) on 16 vCPUs, summing to 35 min.", "BoltzTraP2, band interpolation and Boltzmann transport, 6 runs (18 atoms): from 2 s (8 bands, 32 irreducible k-points) to 65 s (9 bands, 2,280 irreducible k-points) on 4 vCPUs (AMD EPYC), summing to 84 s.", "Together these used 9.4 vCPU-hours."]}}